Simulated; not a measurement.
{"material": "C2/m CuAl(11-2) on Fm-3m ZrO₂(110)", "family": "metals on semiconductors and insulators", "design": {"substrate": "ZrO2 Fm-3m", "film": "CuAl", "fit": 1}, "method": "One abrupt interface between two stoichiometric slabs in vacuum, at 0 K, with the film strained to the substrate. Indices are on the axes of each space group's standard setting. Each crystal was relaxed beforehand in r²SCAN+rVV10 in VASP. The learned potential PET-MAD ranked its faces and endings, and with D3 chose the arrangement, and but for magnetic metals and some other magnets set the film's thinning and inner displacements and each slab's far face, which DFT holds as they are. r²SCAN+rVV10 in our DFT code (PAW, 480 eV, dipole correction) relaxed up to 6 Å on each side of the interface, and the same atoms of each slab alone, for up to three pairs of endings. The values are those of the pair with the highest work of separation less the cost of its two cuts, which is the potential's less what the bare slabs gain in DFT. Band edges are those of the unstrained bulk crystals in HSE06, plus any spin–orbit shift from r²SCAN in VASP, lined up by the atoms' potentials in each slab's middle, and followed to the interface along any field there.", "check_against_measurements": {"summary": "The barriers were compared with published measurements on 249 pairs, whatever face was measured and with a pair's two barriers related by its measured gap, and were 0.45 eV off for electrons and 0.53 for holes (root mean square), with the largest misses on wide gaps. Their differences between two substrates under one metal beat predicting none, though for electrons only narrowly without the gaps of over 5 eV, but those between two metals on one substrate didn't: they were 0.44 eV off against 0.38, though 70% of those measured at 0.2 eV or more had the right sign. The works were compared with those of 62 pairs, mostly from liquid drops on ceramics or glass and then raised by 28% (the median by which the solid metals' calculated surface energies exceed their liquids' measured surface tensions), and were 0.76 J/m² too high on average, most of all on nitrides, SiC and diamond, and their differences were worse than predicting none (1.04 against 0.54 J/m²). The dipole is unchecked. Where two metals' barriers were calculated to differ by 0.65 eV or more, the measured difference was typically a third of that, so a ranking of metals is the calculation's, and may not hold in real contacts. The 25 electron barriers that were calculated at 0.6 eV or less, with 1.5 eV or more for holes, were 0.5 eV too low on average. About a fifth of the library was added after this comparison: most of its magnets, ordered alloys and semimetals, every crystal of over 24 atoms, and those with Pr, Nd or a noble gas. Eleven electron barriers with those metals, seven of them Cr's, were then 0.77 eV off, or 0.43 without Cr on BN, which was 2.2 eV too low. Three more were stopped unfinished.", "properties": {"electron barrier": {"bar": "missed, with an error in a change of substrate of 0.63 eV, against a bar of 0.40 and 1.31 for predicting no change", "least_change_taken_as_resolved": "0.65 eV"}, "hole barrier": {"bar": "missed, with an error in a change of substrate of 0.80 eV, against a bar of 0.40 and 1.71 for predicting no change", "least_change_taken_as_resolved": "0.8 eV"}}, "failed": {"a barrier's change between two metals on one substrate": "an error of 0.44 eV, against a bar of 0.40 and 0.38 for predicting no change", "work of separation": "an error in a change of 1.04 J/m², against a bar of 0.45 and 0.54 for predicting no change"}}, "known_limit": "Against measurements of liquid metals on crystals with a gap, this method's works of separation did worse than predicting no change. They are those of ideal, clean faces, and can be many times the measured ones, above all on diamond, SiC and nitrides. Our DFT code often warns that a k-mesh, which is shifted off Γ, lacks the crystal's symmetry. For 107 bulk crystals with that warning, the HSE06 gaps were within 0.1 eV of VASP's. Its effect on the slabs is untested.", "warnings": ["Nothing tests how far the two crystals would react in time, or whether this interface could be grown. Other faces, endings or oxygen contents can give very different values."], "caution": "Some of these results are doubtful; see the notes after them.", "substrate": {"formula": "ZrO2", "space_group": "Fm-3m", "lattice_lengths_A": [5.081, 5.081, 5.081], "face": "(110)", "cells_in_the_ending": 1, "outer_planes_before_relaxing": "ZrO₂, ZrO₂ at 1.8 Å", "on_the_relaxed_bare_face": "each element's outermost atom lies at a depth of 0.0 Å for O and 0.3 Å for Zr", "hse06_gap_eV": 5.0, "r2scan_rvv10_gap_without_spin_orbit_coupling_eV": 3.89, "spin_orbit_coupling_included": true, "bare_ionisation_energy_eV": 6.54, "bare_electron_affinity_eV": 1.54}, "film": {"formula": "CuAl", "space_group": "C2/m", "lattice_lengths_A": [11.932, 4.062, 6.834], "face": "(11-2)", "cells_in_the_ending": 1, "outer_planes_before_relaxing": "CuAl, CuAl₂ at 0.6 Å, CuAl at 0.9 Å, CuAl at 1.4 Å", "on_the_relaxed_bare_face": "each element's outermost atom lies at a depth of 0.0 Å for Cu and 0.2 Å for Al", "note": "The lattice lengths are the unstrained crystal's, and the bare levels the strained film's.", "bare_work_function_eV": 4.38}, "fit": "1 cell of CuAl(11-2) on 3 of ZrO₂(110), with [1-10] along [1-1-2], in 54.8 Å² and 149 atoms; the film is strained by +3.1% and −1.3% in the plane and −0.4% along its normal", "values": {"electron_barrier_eV": 0.36, "hole_barrier_eV": 4.64, "work_of_separation_J_per_m2": 1.56, "shortest_distance_across_A": 1.81, "interface_dipole_eV": 2.48}, "standard_errors": {"work_of_separation_J_per_m2": 0.06, "electron_barrier_eV": 0.37, "hole_barrier_eV": 0.37, "interface_dipole_eV": 0.42, "shortest_distance_across_A": 0.01}, "definitions": {"electron_barrier_eV": "The substrate's conduction edge less the Fermi level.", "hole_barrier_eV": "The Fermi level less the substrate's valence edge.", "work_of_separation_J_per_m2": "The energy to part the interface into two relaxed slabs, with the film still strained.", "shortest_distance_across_A": "The shortest distance between an atom of the substrate and one of the film.", "interface_dipole_eV": "How far joining raises the film's levels against the substrate's, from where a common vacuum level puts them.", "standard_errors": "Rough allowances for tied endings, a field in a slab, charge in r²SCAN's bands or a semimetal's gap on the k-mesh. They aren't statistical, and leave out the method's own error."}, "search": ["the learned potential PET-MAD, with D3's dispersion, relaxed 48 placings of 3 pairs of endings, and has a work of separation of 2.10 J/m² for this one", "ZrO₂ ends, before relaxing and in one cell of its face, in ZrO₂, ZrO₂ at 1.8 Å", "CuAl ends, before relaxing and in one cell of its face, in CuAl, CuAl₂ at 0.6 Å, CuAl at 0.9 Å, CuAl at 1.4 Å"], "other_endings": ["in the same DFT with CuAl ending in Cu, Cu at 0.6 Å, CuAl at 1.1 Å, CuAl₂ at 1.7 Å, which ranks 0.04 J/m² behind: electron barrier 0.98 eV, hole barrier 4.01 eV, dipole +1.74 eV and work of separation 1.67 J/m², with a bare work function of 4.26 eV for CuAl and Al–O nearest across (its joined cell's furthest atom, of O, moved 1.05 Å)", "in the same DFT with CuAl ending in Cu, CuAl at 0.6 Å, CuAl₂ at 1.1 Å, CuAl at 1.5 Å, which ranks 0.06 J/m² behind: electron barrier 0.98 eV, hole barrier 4.01 eV, dipole +1.90 eV and work of separation 1.50 J/m², with a bare work function of 4.42 eV for CuAl and Al–O nearest across (its joined cell's furthest atom, of Al, moved 1.10 Å)", "another pair of endings ties with the first, in this ranking or in the potential's alone, so its values could have come first"], "bonding": "shortest distance across 1.81 Å (Al–O, the film's atom first); contacts within 1.17 times their covalent radii and 0.7 Å of both atoms' shortest: Al–O 7.3 per nm² at 1.81–1.91 Å, Cu–O 1.8 per nm² at 2.17 Å, Cu–Zr 5.5 per nm² at 2.70–3.22 Å", "structure": {"cell_A": [[3.593, 5.081, 0.0], [-7.185, 5.081, 0.0], [0.0, 0.0, 44.8]], "symbols": "Zr O O Zr O O Zr O O Zr O O Zr O O Zr O O Zr O O Zr O O Zr O O Zr O O Zr O O Zr O O Zr O O Zr O O Zr O O Zr O O Zr O O Zr O O Zr O O Zr O O Zr O O Zr O O Zr O O Zr O O Zr O O Zr O O Zr O O Zr O O Zr O O Zr O O Zr O O Zr O O Zr O O Cu Cu Al Al Cu Al Cu Al Al Cu Cu Cu Al Al Cu Al Cu Al Al Cu Cu Cu Al Al Cu Al Cu Al Al Cu Cu Cu Al Al Cu Al Cu Al Al Cu Cu Cu Al Al Cu Al Cu Al Al Cu", "substrate_atoms": 99, "positions_from_the_learned_potential_A": [[-3.59, 5.08, 7.11], [-1.8, 6.31, 6.85], [-5.39, 3.86, 6.85], [-1.79, 7.62, 8.5], [-3.59, 8.88, 8.68], [-3.59, 6.35, 8.68], [-3.59, 5.08, 10.55], [-1.8, 6.35, 10.48], [-5.39, 3.82, 10.48], [-1.8, 7.62, 12.27], [-3.59, 8.89, 12.27], [-3.59, 6.35, 12.27], [-3.59, 5.08, 14.06], [-1.8, 6.35, 14.06], [-5.39, 3.81, 14.06], [-1.8, 7.62, 15.86], [-3.59, 8.89, 15.86], [-3.59, 6.35, 15.86], [-3.59, 5.08, 17.66], [-1.8, 6.35, 17.66], [-5.39, 3.81, 17.66], [-1.8, 7.62, 19.45], [-3.59, 8.89, 19.45], [-3.59, 6.35, 19.45], [-3.51, 5.12, 21.18], [-1.69, 6.25, 21.22], [-2.07, 8.74, 21.42], [-1.77, 7.56, 23.16], [-3.8, 8.66, 23.64], [-3.4, 6.31, 22.93], [-3.5, 4.95, 24.55], [-1.81, 6.1, 25.02], [-1.56, 8.67, 24.99], [-3.59, 10.16, 7.11], [-5.39, 6.31, 6.85], [1.8, 3.86, 6.85], [-5.39, 7.62, 8.5], [0.0, 3.8, 8.68], [0.0, 1.27, 8.68], [3.59, 5.08, 10.55], [-5.39, 6.35, 10.48], [1.8, 3.82, 10.48], [1.8, 2.54, 12.27], [0.0, 3.81, 12.27], [-0.0, 1.27, 12.27], [0.0, 0.0, 14.06], [-5.39, 6.35, 14.06], [1.8, 3.81, 14.06], [1.8, 2.54, 15.86], [0.0, 3.81, 15.86], [-0.0, 1.27, 15.86], [0.0, 0.0, 17.66], [-5.39, 6.35, 17.66], [1.8, 3.81, 17.66], [1.8, 2.54, 19.45], [0.0, 3.81, 19.45], [-0.0, 1.27, 19.45], [3.57, 5.08, 21.15], [-5.41, 6.26, 21.33], [1.9, 3.72, 21.3], [1.7, 2.46, 23.11], [0.04, 3.79, 22.98], [-0.19, 1.17, 23.12], [-6.98, 5.08, 24.89], [-5.26, 6.01, 24.44], [0.85, 3.02, 25.2], [0.0, 5.08, 7.11], [1.8, 6.31, 6.85], [-1.8, 3.86, 6.85], [-1.79, 2.54, 8.5], [-3.59, 3.8, 8.68], [0.0, 6.35, 8.68], [-0.0, 5.08, 10.55], [-1.8, 1.27, 10.48], [-1.8, 3.82, 10.48], [-1.8, 2.54, 12.27], [-3.59, 3.81, 12.27], [-0.0, 6.35, 12.27], [-0.0, 5.08, 14.06], [-1.8, 1.27, 14.06], [-1.8, 3.81, 14.06], [-1.8, 2.54, 15.86], [-3.59, 3.81, 15.86], [-0.0, 6.35, 15.86], [-0.0, 5.08, 17.66], [-1.8, 1.27, 17.66], [-1.8, 3.81, 17.66], [-1.8, 2.54, 19.45], [-3.59, 3.81, 19.45], [-0.0, 6.35, 19.45], [0.03, 5.05, 21.18], [1.75, 6.28, 21.21], [-1.77, 3.73, 21.26], [-1.82, 2.5, 22.96], [-3.65, 3.75, 22.86], [0.05, 6.33, 23.24], [-0.09, 4.83, 24.85], [1.8, 5.64, 25.36], [-1.9, 3.51, 24.77], [-2.47, 7.47, 37.95], [-6.15, 4.79, 37.66], [2.26, 5.72, 37.37], [-3.98, 3.46, 37.54], [-1.49, 3.07, 37.25], [0.9, 2.05, 37.3], [-4.08, 5.96, 36.95], [-1.53, 5.51, 37.0], [-4.07, 8.47, 36.43], [0.57, 4.22, 36.41], [0.49, 6.72, 35.94], [-3.01, 4.09, 35.31], [-5.54, 4.97, 35.21], [-0.94, 2.59, 34.92], [1.62, 2.42, 34.77], [-3.14, 6.39, 34.69], [-0.86, 5.22, 34.48], [1.71, 5.05, 34.38], [-0.81, 7.76, 33.97], [-3.41, 8.62, 33.9], [0.18, 0.95, 33.37], [0.18, 3.43, 32.85], [-2.39, 4.3, 32.81], [-4.92, 7.01, 32.43], [-2.36, 6.84, 32.3], [-0.0, 5.7, 32.15], [2.35, 4.55, 31.98], [-5.87, 4.38, 31.86], [-1.24, 2.04, 31.51], [-3.8, 2.88, 31.37], [-3.74, 5.33, 30.9], [-3.74, 7.84, 30.42], [0.69, 3.65, 30.31], [-1.66, 6.35, 29.88], [0.89, 6.1, 29.89], [3.11, 5.03, 29.73], [-5.28, 3.88, 29.41], [-2.6, 3.82, 29.29], [-5.37, 6.44, 29.38], [-0.71, 2.23, 28.82], [-0.36, 4.66, 28.09], [-0.18, 7.11, 28.0], [-3.68, 8.13, 27.88], [1.74, 5.68, 27.21], [-6.63, 5.36, 27.6], [-4.86, 3.71, 26.81], [-2.2, 3.51, 26.86], [0.89, 2.73, 26.95], [-2.05, 6.1, 26.88], [-4.42, 6.04, 27.1]], "relaxed_positions_A": [[-3.59, 5.08, 7.11], [-1.8, 6.31, 6.85], [-5.39, 3.86, 6.85], [-1.79, 7.62, 8.5], [-3.59, 8.88, 8.68], [-3.59, 6.35, 8.68], [-3.59, 5.08, 10.55], [-1.8, 6.35, 10.48], [-5.39, 3.82, 10.48], [-1.8, 7.62, 12.27], [-3.59, 8.89, 12.27], [-3.59, 6.35, 12.27], [-3.59, 5.08, 14.06], [-1.8, 6.35, 14.06], [-5.39, 3.81, 14.06], [-1.8, 7.62, 15.86], [-3.59, 8.89, 15.86], [-3.59, 6.35, 15.86], [-3.59, 5.08, 17.66], [-1.8, 6.35, 17.66], [-5.39, 3.81, 17.66], [-1.8, 7.62, 19.45], [-3.59, 8.89, 19.45], [-3.59, 6.35, 19.45], [-3.52, 5.12, 21.22], [-1.7, 6.24, 21.16], [-2.05, 8.75, 21.39], [-1.75, 7.56, 23.23], [-3.78, 8.68, 23.58], [-3.33, 6.28, 22.94], [-3.48, 4.95, 24.59], [-1.79, 6.09, 25.05], [-1.56, 8.65, 25.02], [-3.59, 10.16, 7.11], [-5.39, 6.31, 6.85], [1.8, 3.86, 6.85], [-5.39, 7.62, 8.5], [0.0, 3.8, 8.68], [0.0, 1.27, 8.68], [3.59, 5.08, 10.55], [-5.39, 6.35, 10.48], [1.8, 3.82, 10.48], [1.8, 2.54, 12.27], [0.0, 3.81, 12.27], [0.0, 1.27, 12.27], [0.0, 0.0, 14.06], [-5.39, 6.35, 14.06], [1.8, 3.81, 14.06], [1.8, 2.54, 15.86], [0.0, 3.81, 15.86], [0.0, 1.27, 15.86], [0.0, 0.0, 17.66], [-5.39, 6.35, 17.66], [1.8, 3.81, 17.66], [1.8, 2.54, 19.45], [0.0, 3.81, 19.45], [0.0, 1.27, 19.45], [3.58, 5.06, 21.22], [-5.4, 6.27, 21.3], [1.89, 3.73, 21.28], [1.7, 2.48, 23.13], [0.03, 3.79, 22.97], [-0.22, 1.16, 23.08], [-6.95, 5.08, 24.91], [-5.26, 5.93, 24.27], [0.85, 2.95, 25.15], [0.0, 5.08, 7.11], [1.8, 6.31, 6.85], [-1.8, 3.86, 6.85], [-1.79, 2.54, 8.5], [-3.59, 3.8, 8.68], [0.0, 6.35, 8.68], [-0.0, 5.08, 10.55], [-1.8, 1.27, 10.48], [-1.8, 3.82, 10.48], [-1.8, 2.54, 12.27], [-3.59, 3.81, 12.27], [0.0, 6.35, 12.27], [0.0, 5.08, 14.06], [-1.8, 1.27, 14.06], [-1.8, 3.81, 14.06], [-1.8, 2.54, 15.86], [-3.59, 3.81, 15.86], [0.0, 6.35, 15.86], [0.0, 5.08, 17.66], [-1.8, 1.27, 17.66], [-1.8, 3.81, 17.66], [-1.8, 2.54, 19.45], [-3.59, 3.81, 19.45], [0.0, 6.35, 19.45], [0.02, 5.06, 21.23], [1.74, 6.29, 21.18], [-1.78, 3.73, 21.25], [-1.83, 2.49, 22.97], [-3.66, 3.74, 22.86], [0.04, 6.3, 23.22], [-0.08, 4.8, 24.88], [1.81, 5.6, 25.3], [-1.9, 3.5, 24.77], [-2.41, 7.44, 38.03], [-6.08, 4.76, 37.74], [2.33, 5.7, 37.45], [-3.91, 3.43, 37.62], [-1.42, 3.04, 37.33], [0.96, 2.03, 37.38], [-4.02, 5.93, 37.03], [-1.46, 5.48, 37.07], [-4.01, 8.44, 36.51], [0.63, 4.2, 36.49], [0.56, 6.69, 36.02], [-2.94, 4.06, 35.39], [-5.47, 4.95, 35.29], [-0.87, 2.56, 35.0], [1.69, 2.4, 34.85], [-3.08, 6.37, 34.77], [-0.8, 5.2, 34.56], [1.78, 5.02, 34.46], [-0.75, 7.74, 34.05], [-3.35, 8.6, 33.98], [0.25, 0.93, 33.45], [0.24, 3.41, 32.92], [-2.33, 4.28, 32.89], [-4.86, 6.99, 32.5], [-2.3, 6.82, 32.38], [0.06, 5.67, 32.22], [2.42, 4.52, 32.06], [-5.81, 4.35, 31.94], [-1.2, 2.03, 31.57], [-3.74, 2.86, 31.45], [-3.67, 5.31, 30.98], [-3.71, 7.82, 30.45], [0.78, 3.61, 30.35], [-1.61, 6.33, 29.95], [0.93, 6.06, 29.94], [3.18, 5.02, 29.8], [-5.22, 3.86, 29.45], [-2.56, 3.78, 29.37], [-5.28, 6.38, 29.39], [-0.67, 2.21, 28.86], [-0.31, 4.63, 28.09], [-0.14, 7.09, 28.04], [-3.66, 8.14, 27.91], [1.76, 5.68, 27.19], [-6.61, 5.36, 27.58], [-4.82, 3.71, 26.86], [-2.14, 3.45, 26.92], [0.91, 2.73, 26.94], [-2.03, 6.09, 26.94], [-4.43, 6.09, 27.03]], "largest_force_eV_per_A": 0.031}, "notes_on_the_results": {"warnings": ["The Fermi level has reached r²SCAN's own conduction band, whose carriers hold it back, so the barriers are less sure. The edges are read just behind the relaxed atoms.", "The joined cell has rearranged, moving an atom of O in ZrO₂ by 1.3 Å, and another search could end elsewhere."]}, "run_times": ["structure search with the learned potential PET-MAD and D3 (149 atoms): 622 s on 16 vCPUs (AMD EPYC).", "r²SCAN+rVV10 potentials and edges of a bulk crystal in our DFT code (3 atoms): 3 s on 16 vCPUs (AMD EPYC).", "HSE06 band edges of a bulk crystal in our DFT code (3 atoms): 7 s on 16 vCPUs (Intel Xeon).", "r²SCAN+rVV10 relaxation of a slab in our DFT code, 7 runs (50 to 149 atoms): 58 to 993 s each on 16 vCPUs (AMD EPYC, Intel Xeon).", "r²SCAN+rVV10 single point of a slab in our DFT code, 7 runs (50 to 149 atoms): 46 to 497 s each on 16 vCPUs (AMD EPYC, Intel Xeon)."]}